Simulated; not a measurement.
{"formula": "VCo2Pt6", "space_group": "Fmmm", "property": "magnetic ground state among collinear orders", "method": {"name": "r²SCAN", "program": "dft", "known_error": "On metals of V to Ni other than oxides and halides in our tests, it told rightly whether a magnet has a net moment or is an antiferromagnet in 82 of 96, made strong magnets' net moments 14% too large on average, and gave moments to 13 of 22 that have no magnetic order. Its competing phases and elements may have used any of our builds. Put on one zero, their energies agreed within 0.13 meV per atom in nine of ten, but about one magnetic run in fifty ended in another state."}, "notes": ["The moments are spins alone, and a site's is that within a sphere whose radius is about 0.4 of its atom's shortest bond.", "A label such as Pt1 counts that element's sites, in the structure's order.", "The values with spin–orbit coupling rest on a further run, with no atom moved and the spins started along c. All the others leave it out.", "Moments that are too large can reverse the polarisation's sign, as they do in iron.", "In our tests r²SCAN made most magnetic metals' net moments too large, a few by over half. A weak moment can be several times too large, and even a large one may not be real."], "caution": "Some of these results are doubtful; see the notes after them.", "structure": {"cell": {"a": 3.848, "b": 11.467, "c": 11.554}, "sites": [["V", "4a", 0, 0, 0], ["Co", "8i", 0, 0, 0.3346], ["Pt", "8h", 0, 0.3441, 0], ["Pt", "16m", 0, 0.1565, 0.1666]], "relaxed_in": "r²SCAN", "starting_structure": "a guess, made by putting other elements into another crystal's structure, and relaxing or resizing it with learned potentials"}, "values": {"magnetic_order": "ferrimagnetic", "kind_of_order_is_decided_in_this_method": true, "net_moment_μB_per_formula_unit": 3.86, "magnetisation_T": 0.35, "site_moments_μB": {"V": -1.08, "Co": 2.12, "Pt1": 0.16, "Pt2": 0.19}, "spin_polarisation_at_fermi_level_percent": -42, "with_spin_orbit": {"sizes_of_spin_moments_μB": {"V": 0.99, "Co": 2.09, "Pt": 0.18}, "net_spin_moment_μB_per_formula_unit": 3.88}, "without_it_on_the_same_k_points": {"sizes_of_spin_moments_μB": {"V": 1.08, "Co": 2.11, "Pt": 0.19}, "net_spin_moment_μB_per_formula_unit": 3.89}, "list_of_orders": [{"order": "the ground state's order (spins opposed in all of the Co–V pairs at 2.71 Å, none of the Co–Co pairs at 2.75 Å, none at 3.83 Å and all of the Co–V pairs at 6.03 Å)", "energy_meV_per_magnetic_atom": 0}, {"order": "spins opposed in all of the Co–V pairs at 2.71 Å, none of the Co–Co pairs at 2.75 Å, none at 3.83 Å and none of the Co–V pairs at 6.03 Å (0.7 μB on V)", "energy_meV_per_magnetic_atom": 21}, {"order": "spins opposed in none of the Co–Co pairs at 2.75 Å and all at 3.83 Å (no moment on V)", "energy_meV_per_magnetic_atom": 38}]}, "ground_state": {"method": "r²SCAN", "program": "dft", "energy_above_hull_meV_per_atom": 0}, "notes_on_the_results": {"notes": ["By their coarse meshes of k-points, the list's energies can be several meV off.", "The polarisation is averaged over about 0.1 eV, and is negative since it favours the minority spin.", "Spins are opposed in all of the Co–V pairs at 2.71 Å and in none of the Co–Co pairs at 2.74 Å.", "This is the lowest state found from 12 collinear starts. The list's distances and energies, per V or Co atom, are from rougher runs with fewer k-points, on the structure relaxed from parallel spins. Some spins of a parallel start turned over by themselves, so there is no relaxed parallel state to compare with. The list leaves out further states, from +58 up."]}}